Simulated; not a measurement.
{"series": "Pairs of Hf on a site of Al with a defect on a site of Al in θ-Al2O3, at the charge +1", "what_changes": "the partner", "about": "These values are gathered from the members' own records, and the series may have further members that aren't given here. A pair of members is compared in the methods that have both. The methods disagree on it if two put it in opposite orders, each by more than any stated margin, and it's otherwise too close to tell if one is within that margin. Signs are counted likewise. A percentage is null where the mean size is within the margin. Agreement between methods doesn't show that they're right.", "quantities": [{"quantity": "the relaxation volume with the Fermi level tied to the conduction band's edge, in Å³", "methods_and_checks": ["Plane-wave PAW DFT, from supercells' stresses, with each method on its own lattice. Against measurements, and as a share of their mean size, HSE06 missed the volumes of 12 dopants in Si, Ge, GaAs and diamond by 20% on average, the pressure shifts of 16 levels in Si, Ge, GaAs and InP by 19%, and the traceless dipoles of 6 defects in Si and diamond by 26%, with every clear sign right. Most of those levels' shifts are largely the band's own. No other host was checked, and so no oxide or nitride."], "members": [{"member": "Ga on a site of Al", "HSE06": 20.7, "DD-r²SCAN": 20.4, "r²SCAN": 20.2}, {"member": "Hf on a site of Al", "HSE06": 29.7, "DD-r²SCAN": 29.5, "r²SCAN": 29.2}, {"member": "Mg on a site of Al", "HSE06": 24.4, "DD-r²SCAN": 24.3, "HSEsol": 23.6}], "agreement": {"margin": 0.7, "all methods": {"on_each_member's_sign": {"agree": 3, "disagree": 0}, "on_each_pair's_order": {"agree": 3, "disagree": 0}}, "DD-r²SCAN against HSE06": {"on_each_member's_sign": {"agree": 3, "disagree": 0}, "on_each_pair's_order": {"agree": 3, "disagree": 0}, "mean_difference": -0.2, "mean_absolute_difference_as_percent_of_the_mean_size": 0.8, "mean_absolute_difference_in_changes_between_members_as_percent_of_their_mean_size": 2.2}, "r²SCAN against HSE06": {"on_each_member's_sign": {"agree": 2, "disagree": 0}, "on_each_pair's_order": {"agree": 1, "disagree": 0}, "mean_difference": -0.5, "mean_absolute_difference_as_percent_of_the_mean_size": 2.0, "mean_absolute_difference_in_changes_between_members_as_percent_of_their_mean_size": 0.0}}}]}